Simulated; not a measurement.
{"material": "I-43d Y₂C₃(100) on I-4 Cu₂ZnGeTe₄(001)", "family": "metals on semiconductors and insulators", "design": {"substrate": "Cu2ZnGeTe4", "film": "Y2C3", "fit": 1}, "method": "One abrupt interface between two stoichiometric slabs in vacuum, at 0 K, with the film strained to the substrate. Indices are on the axes of each space group's standard setting. Each crystal was relaxed beforehand in r²SCAN+rVV10 in VASP. The learned potential PET-MAD ranked its faces and endings, and with D3 chose the arrangement, and but for magnetic metals and some other magnets set the film's thinning and inner displacements and each slab's far face, which DFT holds as they are. r²SCAN+rVV10 in our DFT code (PAW, 480 eV, dipole correction) relaxed up to 6 Å on each side of the interface, and the same atoms of each slab alone, for up to three pairs of endings. The values are those of the pair with the highest work of separation less the cost of its two cuts, which is the potential's less what the bare slabs gain in DFT. Band edges are those of the unstrained bulk crystals in HSE06, plus any spin–orbit shift from r²SCAN in VASP, lined up by the atoms' potentials in each slab's middle, and followed to the interface along any field there.", "check_against_measurements": {"summary": "The barriers were compared with published measurements on 249 pairs, whatever face was measured and with a pair's two barriers related by its measured gap, and were 0.45 eV off for electrons and 0.53 for holes (root mean square), with the largest misses on wide gaps. Their differences between two substrates under one metal beat predicting none, though for electrons only narrowly without the gaps of over 5 eV, but those between two metals on one substrate didn't: they were 0.44 eV off against 0.38, though 70% of those measured at 0.2 eV or more had the right sign. The works were compared with those of 62 pairs, mostly from liquid drops on ceramics or glass and then raised by 28% (the median by which the solid metals' calculated surface energies exceed their liquids' measured surface tensions), and were 0.76 J/m² too high on average, most of all on nitrides, SiC and diamond, and their differences were worse than predicting none (1.04 against 0.54 J/m²). The dipole is unchecked. Where two metals' barriers were calculated to differ by 0.65 eV or more, the measured difference was typically a third of that, so a ranking of metals is the calculation's, and may not hold in real contacts. The 25 electron barriers that were calculated at 0.6 eV or less, with 1.5 eV or more for holes, were 0.5 eV too low on average. About a fifth of the library was added after this comparison: most of its magnets, ordered alloys and semimetals, every crystal of over 24 atoms, and those with Pr, Nd or a noble gas. Eleven electron barriers with those metals, seven of them Cr's, were then 0.77 eV off, or 0.43 without Cr on BN, which was 2.2 eV too low. Three more were stopped unfinished.", "properties": {"electron barrier": {"bar": "missed, with an error in a change of substrate of 0.63 eV, against a bar of 0.40 and 1.31 for predicting no change", "least_change_taken_as_resolved": "0.65 eV"}, "hole barrier": {"bar": "missed, with an error in a change of substrate of 0.80 eV, against a bar of 0.40 and 1.71 for predicting no change", "least_change_taken_as_resolved": "0.8 eV"}}, "failed": {"a barrier's change between two metals on one substrate": "an error of 0.44 eV, against a bar of 0.40 and 0.38 for predicting no change", "work of separation": "an error in a change of 1.04 J/m², against a bar of 0.45 and 0.54 for predicting no change"}}, "warnings": ["Spin–orbit coupling may close or invert Cu₂ZnGeTe₄'s gap, which these edges don't allow for, so they may be out by a few tenths of an eV.", "Nothing tests how far the two crystals would react in time, or whether this interface could be grown. Other faces, endings or oxygen contents can give very different values."], "caution": "Some of these results are doubtful; see the notes after them.", "substrate": {"formula": "Cu2ZnGeTe4", "space_group": "I-4", "lattice_lengths_A": [5.994, 5.994, 11.93], "face": "(001)", "cells_in_the_ending": 2, "outer_planes_before_relaxing": "CuGe, Te₄ at 1.5 Å, Cu₂Zn₂ at 3.0 Å", "on_the_relaxed_bare_face": "each element's outermost atom lies at a depth of 0.0 Å for Ge, 0.2 Å for Te, 0.4 Å for Cu and 1.7 Å for Zn", "hse06_gap_eV": 0.39, "r2scan_rvv10_gap_without_spin_orbit_coupling_eV": 0.04, "spin_orbit_coupling_included": true, "bare_ionisation_energy_eV": 5.48, "bare_electron_affinity_eV": 5.09}, "film": {"formula": "Y2C3", "space_group": "I-43d", "lattice_lengths_A": [8.221, 8.221, 8.221], "face": "(100)", "cells_in_the_ending": 1, "outer_planes_before_relaxing": "Y₂C, Y₂C at 1.3 Å, C₄ at 1.7 Å, Y₂C at 2.1 Å", "on_the_relaxed_bare_face": "each element's outermost atom lies at a depth of 0.0 Å for Y and 0.5 Å for C", "note": "The lattice lengths are the unstrained crystal's, and the bare levels the strained film's.", "bare_work_function_eV": 2.78}, "fit": "1 cell of Y₂C₃(100) on 2 of Cu₂ZnGeTe₄(001), with [010] along [110], in 71.9 Å² and 124 atoms; the film is strained by +3.1% and +3.1% in the plane and −1.2% along its normal", "values": {"electron_barrier_eV": -0.04, "hole_barrier_eV": 0.43, "work_of_separation_J_per_m2": 2.23, "shortest_distance_across_A": 2.05, "interface_dipole_eV": -2.27}, "standard_errors": {"electron_barrier_eV": 0.2, "hole_barrier_eV": 0.2, "interface_dipole_eV": 0.2}, "definitions": {"electron_barrier_eV": "The substrate's conduction edge less the Fermi level.", "hole_barrier_eV": "The Fermi level less the substrate's valence edge.", "work_of_separation_J_per_m2": "The energy to part the interface into two relaxed slabs, with the film still strained.", "shortest_distance_across_A": "The shortest distance between an atom of the substrate and one of the film.", "interface_dipole_eV": "How far joining raises the film's levels against the substrate's, from where a common vacuum level puts them.", "standard_errors": "Rough allowances for tied endings, a field in a slab, charge in r²SCAN's bands or a semimetal's gap on the k-mesh. They aren't statistical, and leave out the method's own error."}, "search": ["the learned potential PET-MAD, with D3's dispersion, relaxed 96 placings of 3 pairs of endings, and has a work of separation of 2.22 J/m² for this one", "Cu₂ZnGeTe₄(001) is made neutral by a partly filled outer plane, and ends, before relaxing and in 2 cells of its face, in CuGe, Te₄ at 1.5 Å, Cu₂Zn₂ at 3.0 Å", "Y₂C₃ ends, before relaxing and in one cell of its face, in Y₂C, Y₂C at 1.3 Å, C₄ at 1.7 Å, Y₂C at 2.1 Å"], "other_endings": ["in the same DFT with Y₂C₃ ending in C₂, Y₂C at 0.4 Å, Y₂C at 1.7 Å, C₄ at 2.1 Å, which ranks 0.56 J/m² behind: electron barrier −0.01 eV, hole barrier 0.40 eV, dipole −2.42 eV and work of separation 1.67 J/m², with a bare work function of 2.67 eV for Y₂C₃ and C–Cu nearest across (its joined cell's furthest atom, of C, moved 2.55 Å; less sure, for charge in r²SCAN's own bands, a negative barrier, a rearranged joined cell, a rearranged bare slab and a slab that may have changed form)", "in the same DFT with Y₂C₃ ending in C₄, Y₂C at 0.4 Å, Y₂C at 1.7 Å, C₄ at 2.1 Å, which ranks 1.07 J/m² behind: electron barrier 0.35 eV, hole barrier 0.04 eV, dipole −2.36 eV and work of separation 1.18 J/m², with a bare work function of 3.08 eV for Y₂C₃ and C–Cu nearest across (its joined cell's furthest atom, of C, moved 1.65 Å; less sure, for charge in r²SCAN's own bands, a rearranged joined cell, a rearranged bare slab and a slab that may have changed form)"], "bonding": "shortest distance across 2.05 Å (C–Cu, the film's atom first); contacts within 1.17 times their covalent radii and 0.7 Å of both atoms' shortest: C–Cu 2.8 per nm² at 2.05–2.14 Å, Y–Ge 5.6 per nm² at 2.90–3.36 Å, Y–Te 11.1 per nm² at 2.95–3.45 Å, Y–Cu 1.4 per nm² at 3.37 Å, Y–Zn 1.4 per nm² at 3.44 Å", "structure": {"cell_A": [[5.994, 5.994, 0.0], [-5.994, 5.994, 0.0], [0.0, 0.0, 48.0]], "symbols": "Cu Ge Te Te Te Te Cu Zn Cu Zn Te Te Te Te Cu Ge Cu Ge Te Te Te Te Cu Zn Cu Zn Te Te Te Te Cu Ge Cu Ge Te Te Te Te Cu Zn Cu Zn Te Te Te Te Cu Ge Cu Ge Te Te Te Te Cu Zn Cu Zn Te Te Te Te Cu Ge C C C C C Y Y Y Y C C C C C C Y Y Y Y C C C C C C Y Y Y Y C C C C C C Y Y Y Y C C C C C C Y Y Y Y C C C C C C Y Y Y Y C", "substrate_atoms": 64, "positions_from_the_learned_potential_A": [[3.64, 6.53, 7.67], [1.37, 9.97, 6.55], [1.09, 2.09, 6.87], [-1.35, 10.32, 6.86], [1.43, 7.29, 6.66], [-1.07, 3.93, 6.89], [2.97, 3.02, 8.37], [0.06, 0.18, 8.36], [2.91, 8.94, 8.29], [-0.08, 5.89, 8.38], [-1.58, 1.62, 9.96], [1.46, 10.46, 9.84], [-1.52, 7.54, 9.83], [1.53, 4.44, 9.92], [0.0, 3.0, 11.4], [-3.0, 5.99, 11.4], [0.0, 8.99, 11.4], [3.0, 5.99, 11.4], [-1.43, 10.49, 12.91], [1.43, 1.49, 12.91], [-1.43, 4.5, 12.91], [1.43, 7.49, 12.91], [-0.0, 0.0, 14.38], [-3.0, 8.99, 14.38], [0.0, 5.99, 14.38], [-3.0, 3.0, 14.38], [1.49, 4.56, 15.86], [-1.49, 7.43, 15.86], [-4.5, 4.56, 15.86], [4.5, 7.43, 15.86], [3.0, 5.99, 17.37], [-0.0, 8.99, 17.37], [-3.0, 5.99, 17.37], [-0.0, 3.0, 17.37], [-4.43, 7.5, 18.87], [4.43, 4.49, 18.87], [1.56, 7.5, 18.87], [-1.56, 4.49, 18.87], [-3.0, 8.99, 20.35], [-0.0, 0.0, 20.35], [3.0, 8.99, 20.35], [0.0, 5.99, 20.35], [-1.5, 1.56, 21.82], [1.5, 10.42, 21.82], [-1.5, 7.56, 21.82], [1.5, 4.43, 21.82], [0.0, 3.0, 23.33], [-3.0, 5.99, 23.33], [0.0, 8.99, 23.33], [3.0, 5.99, 23.33], [-1.34, 10.49, 24.9], [1.43, 1.44, 24.86], [-1.36, 4.62, 24.8], [1.48, 7.59, 24.82], [-5.79, 5.87, 26.5], [-2.93, 8.9, 26.23], [-0.3, 6.44, 26.24], [-2.81, 3.0, 26.19], [1.35, 4.72, 27.25], [-1.62, 7.4, 28.34], [1.59, 10.2, 27.87], [4.59, 7.37, 27.78], [-2.15, 4.78, 29.4], [-0.19, 3.45, 28.97], [-0.74, 2.27, 41.08], [-0.29, 8.93, 41.04], [4.61, 7.24, 41.45], [0.21, 10.04, 41.39], [2.78, 3.0, 40.3], [-5.08, 6.34, 40.8], [3.95, 4.93, 40.95], [0.36, 3.95, 39.64], [-1.34, 7.11, 39.71], [-3.78, 8.1, 39.56], [-3.22, 5.08, 39.33], [2.19, 5.85, 39.14], [-2.02, 4.63, 39.52], [1.04, 6.4, 39.45], [5.57, 5.72, 39.0], [0.77, 9.51, 38.81], [4.04, 7.66, 38.85], [3.23, 3.99, 37.66], [-4.55, 6.94, 37.64], [5.33, 5.53, 37.68], [-0.86, 8.24, 37.48], [-0.34, 2.82, 37.42], [-1.75, 7.22, 37.3], [0.83, 3.52, 37.28], [2.29, 8.64, 36.94], [0.88, 6.46, 36.89], [-2.06, 4.69, 36.9], [0.22, 10.03, 35.64], [4.56, 6.93, 35.65], [2.37, 8.47, 35.63], [2.65, 5.18, 35.17], [-3.85, 5.8, 35.19], [3.73, 4.4, 35.28], [-4.95, 6.57, 35.28], [-0.57, 5.47, 34.9], [0.89, 3.44, 34.94], [-2.07, 7.53, 34.86], [-2.66, 4.08, 33.65], [1.45, 6.95, 33.69], [-0.72, 5.65, 33.55], [-0.9, 2.24, 33.15], [-0.3, 8.8, 33.03], [4.35, 7.11, 33.22], [0.51, 9.84, 33.2], [2.45, 2.45, 32.85], [-5.03, 6.43, 32.88], [3.87, 4.66, 32.8], [0.33, 3.9, 31.81], [-1.51, 7.06, 31.69], [2.48, 2.6, 31.51], [-3.26, 5.22, 31.25], [1.98, 5.82, 31.37], [-2.74, 3.98, 31.18], [1.41, 6.96, 31.06], [5.71, 5.75, 30.96], [0.87, 9.38, 30.77], [3.87, 7.61, 30.87], [2.96, 3.93, 29.59], [-4.54, 6.74, 29.54], [4.85, 5.01, 30.35]], "relaxed_positions_A": [[3.64, 6.53, 7.67], [1.37, 9.97, 6.55], [1.09, 2.09, 6.87], [-1.35, 10.32, 6.86], [1.43, 7.29, 6.66], [-1.07, 3.93, 6.89], [2.97, 3.02, 8.37], [0.06, 0.18, 8.36], [2.91, 8.94, 8.29], [-0.08, 5.89, 8.38], [-1.58, 1.62, 9.96], [1.46, 10.46, 9.84], [-1.52, 7.54, 9.83], [1.53, 4.44, 9.92], [0.0, 3.0, 11.4], [-3.0, 5.99, 11.4], [0.0, 8.99, 11.4], [3.0, 5.99, 11.4], [-1.43, 10.49, 12.91], [1.43, 1.49, 12.91], [-1.43, 4.5, 12.91], [1.43, 7.49, 12.91], [0.0, 0.0, 14.38], [-3.0, 8.99, 14.38], [0.0, 5.99, 14.38], [-3.0, 3.0, 14.38], [1.49, 4.56, 15.86], [-1.49, 7.43, 15.86], [-4.5, 4.56, 15.86], [4.5, 7.43, 15.86], [3.0, 5.99, 17.37], [0.0, 8.99, 17.37], [-3.0, 5.99, 17.37], [0.0, 3.0, 17.37], [-4.43, 7.5, 18.87], [4.43, 4.49, 18.87], [1.56, 7.5, 18.87], [-1.56, 4.49, 18.87], [-3.0, 8.99, 20.35], [0.0, 0.0, 20.35], [3.0, 8.99, 20.35], [0.0, 5.99, 20.35], [-1.5, 1.56, 21.82], [1.5, 10.42, 21.82], [-1.5, 7.56, 21.82], [1.5, 4.43, 21.82], [0.0, 3.0, 23.33], [-3.0, 5.99, 23.33], [0.0, 8.99, 23.33], [3.0, 5.99, 23.33], [-1.35, 10.49, 24.89], [1.46, 1.47, 24.87], [-1.37, 4.61, 24.81], [1.44, 7.57, 24.82], [-5.78, 5.86, 26.47], [-2.87, 8.89, 26.33], [-0.31, 6.4, 26.32], [-2.82, 2.97, 26.19], [1.33, 4.66, 27.28], [-1.6, 7.38, 28.38], [1.57, 10.15, 27.84], [4.56, 7.34, 27.76], [-2.04, 4.68, 29.55], [-0.16, 3.33, 28.99], [-0.8, 2.16, 41.1], [-0.35, 8.83, 41.06], [4.54, 7.13, 41.47], [0.15, 9.94, 41.41], [2.72, 2.9, 40.33], [-5.14, 6.23, 40.82], [3.89, 4.82, 40.97], [0.3, 3.84, 39.67], [-1.41, 7.01, 39.73], [-3.84, 8.0, 39.59], [-3.28, 4.97, 39.35], [2.13, 5.75, 39.17], [-2.09, 4.52, 39.55], [0.98, 6.3, 39.48], [5.51, 5.62, 39.03], [0.71, 9.4, 38.83], [3.98, 7.55, 38.88], [3.17, 3.89, 37.69], [-4.61, 6.83, 37.66], [5.26, 5.42, 37.7], [-0.93, 8.13, 37.5], [-0.41, 2.71, 37.44], [-1.81, 7.11, 37.33], [0.76, 3.42, 37.31], [2.23, 8.54, 36.96], [0.81, 6.35, 36.91], [-2.12, 4.59, 36.93], [0.15, 9.93, 35.66], [4.49, 6.83, 35.67], [2.31, 8.36, 35.65], [2.58, 5.08, 35.19], [-3.92, 5.7, 35.21], [3.67, 4.29, 35.3], [-5.01, 6.46, 35.31], [-0.6, 5.47, 34.94], [0.81, 3.37, 34.93], [-2.13, 7.45, 34.93], [-2.68, 3.95, 33.66], [1.35, 6.87, 33.7], [-0.74, 5.48, 33.56], [-0.98, 2.16, 33.24], [-0.36, 8.7, 33.1], [4.32, 6.99, 33.24], [0.38, 9.81, 33.21], [2.29, 2.43, 32.88], [-5.07, 6.3, 32.89], [3.82, 4.58, 32.84], [0.28, 3.85, 31.81], [-1.61, 6.93, 31.71], [2.44, 2.52, 31.55], [-3.32, 5.09, 31.22], [1.94, 5.7, 31.3], [-2.86, 3.81, 31.21], [1.34, 6.85, 31.08], [5.69, 5.71, 30.93], [0.73, 9.27, 30.78], [3.78, 7.5, 30.91], [2.94, 3.87, 29.63], [-4.55, 6.62, 29.52], [4.82, 4.95, 30.35]], "largest_force_eV_per_A": 0.091}, "notes_on_the_results": {"known_limit": "Against measurements of liquid metals on crystals with a gap, this method's works of separation did worse than predicting no change. They are those of ideal, clean faces, and can be many times the measured ones, above all on diamond, SiC and nitrides. Our DFT code often warns that a k-mesh, which is shifted off Γ, lacks the crystal's symmetry. For 107 bulk crystals with that warning, the HSE06 gaps were within 0.1 eV of VASP's. Its effect on the slabs is untested. ", "warnings": ["Cu₂ZnGeTe₄'s bare levels, and so the dipole, are those of its partly filled plane, and may be far from a real surface's. So may the line-up, where the crystals hardly bond.", "The Fermi level has reached r²SCAN's own conduction band, whose carriers hold it back, so the barriers are less sure. The edges are read just behind the relaxed atoms.", "A negative barrier's size isn't reliable, since the edges were corrected after the charge had settled, and the k-mesh misses the band's extremum. It means that there is little or no barrier, and that the other is about the gap.", "The joined cell has rearranged, moving an atom of Cu in Cu₂ZnGeTe₄ by 1.6 Å, and another search could end elsewhere.", "Alone, the slab of Cu₂ZnGeTe₄ has rearranged, moving an atom of Cu by 1.8 Å. Its bare levels are that slab's, and the work is measured against it."]}, "run_times": ["structure search with the learned potential PET-MAD and D3 (124 atoms): 662 s on 16 vCPUs (AMD EPYC).", "r²SCAN+rVV10 potentials and edges of a bulk crystal in our DFT code (8 atoms): 10 s on 16 vCPUs (AMD EPYC).", "HSE06 band edges of a bulk crystal in our DFT code (8 atoms): 16 s on 16 vCPUs (AMD EPYC).", "r²SCAN+rVV10 relaxation of a slab in our DFT code, 7 runs (60 to 124 atoms): 82 to 1,126 s each on 16 vCPUs (AMD EPYC, Intel Xeon).", "r²SCAN+rVV10 single point of a slab in our DFT code, 7 runs (60 to 124 atoms): 34 to 354 s each on 16 vCPUs (AMD EPYC, Intel Xeon)."]}